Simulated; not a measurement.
{"formula": "SnAs2O4", "space_group": "P2_1/c", "property": "effective masses", "method": {"name": "r²SCAN without spin–orbit coupling or phonons, as the bare bands' conductivity masses, averaged over each edge's carriers at 300 K", "program": "The DFT code and BoltzTraP2 26.3.1", "known_error": "In our tests against HSE06 with spin–orbit coupling, r²SCAN's mean masses were 8% off for the electrons of 12 semiconductors and 13% off for the holes of nine, which were mostly too light."}, "notes": ["A carrier's mass is the harmonic mean over directions.", "The distance to the next band is the least at one k-point, among the states within 0.1 eV of the edge.", "Values are capped at 50 mₑ. A heavier mass is only rough, and the interpolation's noise can make it far too light.", "Coordinates of k are in the reciprocal axes of the conventional cell.", "The remaining notes are on the crystal's structure and ground state.", "The gap in r²SCAN is typically 20 to 30% too narrow, by our tests."], "structure": {"cell": {"a": 7.123, "b": 11.925, "c": 6.046, "beta": 112.58}, "sites": [["Sn", "4e", 0.0084, 0.1614, 0.0778], ["As", "4e", 0.2905, 0.0875, 0.7112], ["As", "4e", 0.3767, 0.643, 0.0085], ["O", "4e", 0.1753, 0.1977, 0.5116], ["O", "4e", 0.1785, 0.7276, 0.8163], ["O", "4e", 0.2149, 0.524, 0.9913], ["O", "4e", 0.4504, 0.5988, 0.7655]], "relaxed_in": "r²SCAN", "starting_structure": "a guess, made by putting other elements into another crystal's structure, and relaxing or resizing it with learned potentials"}, "values": {"electron_mass_mₑ": 1.2, "electron_masses_by_direction_mₑ": {"along b": 0.94, "at 4° from [10−1]": 1.0, "at 15° from [101]": 1.8}, "electron_density_of_states_mass_mₑ": 1.7, "effective_density_of_conduction_states_at_300_K_per_cm3": 5.5e+19, "conduction_bottom_at": "zone-boundary point k = (0.5, 0, 0)", "distance_to_the_next_conduction_band_eV": 0.0, "hole_mass_mₑ": 1.1, "hole_masses_by_direction_mₑ": {"along b": 0.59, "along c": 1.1, "normal to the bc plane": "over 50"}, "hole_density_of_states_mass_mₑ": 2.8, "effective_density_of_valence_states_at_300_K_per_cm3": 1.2e+20, "valence_top_at": "Γ", "distance_to_the_next_valence_band_eV": 0.24}, "ground_state": {"method": "r²SCAN", "program": "dft", "energy_above_hull_meV_per_atom": 93, "magnetic_order": "none"}, "notes_on_the_results": {"notes": ["The valence band comes within 0.02 eV of its top at the zone-boundary point k = (0.5, 0, 0) too.", "Holes, whose edge lies at Γ: 0.59 mₑ along b, 1.05 along c and 440 normal to the bc plane, with a harmonic mean of 1.14. Their band comes within 0.02 eV of that edge at the zone-boundary point k = (0.5, 0, 0), where the gap counts as direct. Their density-of-states mass, with all bands and valleys, is 2.79 mₑ. At the edge's own wavevector, the next band lies 0.82 eV lower. Among the states within 0.1 eV of the edge, that vertical distance falls to about 0.24 eV."]}, "run_times": {"this_property": ["r²SCAN single point with band energies, 6 runs (28 atoms, 24 k-points): from 12 s (bands at 30 k-points) to 55 s (bands at 320 k-points) on 16 vCPUs (AMD EPYC), summing to 3.6 min.", "r²SCAN single point with band energies (28 atoms, 24 k-points, bands at 1 k-point): 18 s on 4 vCPUs (AMD EPYC).", "BoltzTraP2, band interpolation and Boltzmann transport (28 atoms, 6 bands, 567 irreducible k-points): 19 s on 4 vCPUs (AMD EPYC).", "Together these used 60 vCPU-minutes."]}}